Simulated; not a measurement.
{"formula": "AcOsSi2", "space_group": "P2_1/m", "property": "plasma frequency and Fermi velocity", "method": {"name": "r²SCAN", "program": "The DFT code and BoltzTraP2 26.3.1", "known_error": "In our tests on 28 metals, its plasma frequencies missed the measured ones by 13% in the median and were mostly too high, most of all in the magnets Fe and FeSn, at 1.7 and 2.6 times the measured."}, "notes": ["BoltzTraP2 interpolated the bands from 360 irreducible k-points. The sums over the Fermi surface are at 300 K, without spin–orbit coupling. The plasma frequency is Drude's, unscreened. All electrons are taken to have one mean free path λ, which isn't calculated. Correlations that make electrons heavier are left out."], "structure": {"cell": {"a": 4.6, "b": 4.293, "c": 8.498, "beta": 103.16}, "sites": [["Ac", "2e", 0.0979, 0.25, 0.2024], ["Os", "2e", 0.3775, 0.25, 0.6099], ["Si", "2e", 0.4571, 0.25, 0.9022], ["Si", "2e", 0.8244, 0.25, 0.5024]], "relaxed_in": "r²SCAN", "starting_structure": "a guess, made by putting other elements into another crystal's structure, and relaxing or resizing it with learned potentials"}, "values": {"plasma_frequency_eV": 3.27, "rms_fermi_velocity_1e5_m_per_s": 4.58, "resistivity_times_mean_free_path_1e-16_ohm_m2": 23.1, "lowest_plasma_frequency_eV": 2.87, "highest_plasma_frequency_eV": 3.63, "resistivity_times_mean_free_path_along_best_axis_1e-16_ohm_m2": 20.5, "resistivity_times_mean_free_path_along_worst_axis_1e-16_ohm_m2": 28.1}, "ground_state": {"method": "r²SCAN", "program": "dft", "energy_above_hull_meV_per_atom": 0, "magnetic_order": "none"}, "notes_on_the_results": {"notes": ["The plasma frequency is 3.63 eV at 6° from a, 3.28 along b and 2.87 at 6° from the normal to the ab plane, with a root mean square of 3.27. On their own k-mesh, these sums have 0.40 states per eV and atom at the Fermi level.", "The resistivity times λ is 20.5 × 10⁻¹⁶ Ω m² at 4° from a, 22.0 along b and 28.1 at 4° from the normal to the ab plane, with a harmonic mean of 23.1."]}, "run_times": {"this_property": ["r²SCAN single point with band energies, 3 runs (8 atoms, 270 k-points): from 19 s (bands at 144 k-points) to 26 s (bands at 360 k-points) on 16 vCPUs (Intel Xeon), summing to 66 s.", "BoltzTraP2, band interpolation and Boltzmann transport, 2 runs (8 atoms): 3 s (3 bands, 144 irreducible k-points) and 4 s (4 bands, 360 irreducible k-points) on 4 vCPUs (AMD EPYC).", "Together these used 18 vCPU-minutes."]}}